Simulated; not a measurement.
{"title": "Diffusion of Fe through hexagonal NbN, as an interstitial", "series": ["Fe in conducting nitrides, between the sites", "Guests in hexagonal NbN, between the sites"], "method": "Plane-wave PAW DFT in our DFT code, in a neutral periodic cell of the ideal crystal, of fixed size, at 0 K, with no zero-point energy or spin–orbit coupling. The learned potential PET-OMat-S 1.0 proposed starting structures, and gives none of the values. r²SCAN relaxed them with quicker settings: a 2×2×2 k-mesh, a smearing of 0.2 eV, coarser grids, larger cores for a host's late metals, and plane waves that fade out around 390 eV. r²SCAN's energies are single points at those structures, on a 6×6×6 mesh (interpolated from a coarser one) with that cutoff at 510 eV and a search for lower electronic and magnetic states, and are extrapolated from a smearing of 0.1 eV to none. PBEsol, RPBE and optB86b-vdW gave single points on the coarse mesh, with spin only where r²SCAN has moments and with those structures stretched to each one's own lattice, and take r²SCAN's correction for the mesh.", "search": "The potential found 3 forms and tried 17 paths between them. r²SCAN then made 12 relaxations, screened the saddles that could matter by single points, and made 6 climbing-image elastic bands, from bent starts. No saddle's vibrations were calculated. The search lets the guest push out a host atom that stays near, but adds no other defect to the ideal crystal. This is diffusion through the perfect lattice, while in a real film grain boundaries are often much faster.", "definitions": "The migration barrier is the highest saddle of the lowest path found on which the guest can travel without end, over the defect's lowest form. The highest saddle over the guest's own element is the solution energy plus the barrier. The guest comes from body-centred cubic Fe, whose atoms' moments, in μB, are 2.6 in r²SCAN, 2.1 in PBEsol, 2.2 in RPBE and 2.1 in optB86b-vdW. A relaxation volume is by how much the defect would swell the crystal at a fixed shape (which the bulk modulus also assumes), and directions are on the conventional cell's three axes.", "known_errors": "Interstitials' barriers in compounds haven't been checked against measurements. In tests, a final mesh 1.6 times as dense moved 9 barriers by 0.01 eV on average (0.4% of their size, and 0.03 eV at most), and 21 vacancies' formation energies by 0.03 eV on average (1.4% of their size, and 0.13 eV at most). Cells of twice the size moved 14 barriers by 0.09 eV on average (3.0% of their size, and 0.39 eV at most), and 12 vacancies' formation energies by 0.07 eV on average (2.3% of their size, and 0.29 eV at most). VASP in our DFT code's place moved 7 barriers by 0.01 eV on average (0.3% of their size, and 0.02 eV at most), and 4 vacancies' formation energies by 0.01 eV on average (0.3% of their size, and 0.02 eV at most). The search can miss a lower path or form. Of 53 routes that a test searched again, twice as hard and with other potentials, 4 ended with a saddle or a resting form over 0.1 eV lower, and 2 with one that much higher, by up to 23% of the barrier. ", "host": {"name": "hexagonal NbN", "structure": "WC type", "space_group": "P-6m2 (187)", "r²SCAN lattice constants, Å": [2.953, 2.953, 2.876], "r²SCAN bulk modulus, GPa": 332, "supercell": "128 sites, at least 11.5 Å from their images", "formation energy, eV per atom": {"r²SCAN": -1.33, "PBEsol": -1.33, "RPBE": -0.95, "optB86b-vdW": -1.34}, "r²SCAN mean Bader charges, e": {"Nb": 1.59, "N": -1.59}, "r²SCAN chemical potentials, in eV from the pure elements'": {"Nb-rich": {"Nb": 0.0, "N": -2.66}, "N-rich": {"Nb": -2.66, "N": 0.0}}}, "values": {"migration barrier, eV": {"r²SCAN": 3.19, "PBEsol": 3.06, "RPBE": 2.86, "optB86b-vdW": 3.0}, "solution energy, eV": {"r²SCAN": 6.75, "PBEsol": 6.24, "RPBE": 6.23, "optB86b-vdW": 6.23}, "highest saddle over the guest's own element, eV": {"r²SCAN": 9.94, "PBEsol": 9.3, "RPBE": 9.09, "optB86b-vdW": 9.23}, "directions": "That barrier is for travel in all three dimensions.", "agreement": "r²SCAN, PBEsol, RPBE and optB86b-vdW put the migration barrier from 2.86 to 3.19 eV, a spread of 10% of r²SCAN's value."}, "rates": {"about": "Each is log₁₀ of a rate in s⁻¹, as ν exp(−E/kT) with that functional's energy. ν is 8.2 THz, the frequency in a sine-shaped well of the limiting hop's r²SCAN height, length and mass. That leaves out the entropy and the number of equivalent hops, which can add two or more decades, and an error of 0.1 eV is 0.75 decades at 400 °C.", "one interstitial's passages over the highest saddle": {"100 °C": {"r²SCAN": -30.2, "PBEsol": -28.4, "RPBE": -25.7, "optB86b-vdW": -27.6}, "400 °C": {"r²SCAN": -11.0, "PBEsol": -10.0, "RPBE": -8.5, "optB86b-vdW": -9.6}, "800 °C": {"r²SCAN": -2.1, "PBEsol": -1.5, "RPBE": -0.5, "optB86b-vdW": -1.2}}}, "the lowest form, in r²SCAN": {"form": "The guest lies off the sites, 1.58 Å from the nearest.", "guest's nearest atoms' distances, Å": {"N": [1.8, 1.91, 1.91], "Nb": [2.31, 2.31, 2.31, 2.31]}, "guest's Bader charge, e": -0.16, "guest's Bader volume, Å³": 9.0, "guest's moment, μB": 0.67, "relaxation volume, Å³": 14.2, "atoms around the guest (x y z from it, Å)": "N 0.00 -1.80 0.00; N 1.56 1.10 0.00; N -1.56 1.10 0.00; Nb -1.58 -0.76 -1.50; Nb -1.58 -0.76 1.50; Nb 1.58 -0.76 -1.50; Nb 1.58 -0.76 1.50; Nb 0.00 1.93 -1.47; Nb 0.00 1.93 1.47; N 0.00 -1.59 -2.89; N 0.00 -1.59 2.89; N -2.97 -1.58 0.00; N 2.97 -1.58 0.00; N -1.49 0.99 -2.89; N 1.49 0.99 -2.89; N -1.49 0.99 2.89; N 1.49 0.99 2.89"}, "the highest saddle, in r²SCAN": {"on a hop in which": "the guest moves 2.0 Å", "guest's nearest atoms' distances, Å": {"N": [1.73, 1.95], "Nb": [1.95, 2.05]}, "guest's Bader charge, e": 0.1, "guest's Bader volume, Å³": 9.5, "guest's moment, μB": 0.52, "relaxation volume, Å³": 18.4, "atoms around the guest (x y z from it, Å)": "N -0.76 0.26 -1.53; N -0.63 0.12 1.84; Nb 1.35 1.38 0.30; Nb -0.66 -1.91 0.35; Nb -2.14 1.03 0.27; N 2.46 0.19 -1.22; Nb 2.34 -1.52 0.26; N 0.89 -2.45 -1.19; Nb 0.89 1.04 -2.63; N 2.45 0.18 1.75; Nb -0.60 -1.53 -2.63; N 0.90 -2.45 1.75; N 0.92 2.81 -1.22; N -2.09 -2.43 -1.19; Nb 0.89 1.02 3.14; N 0.90 2.81 1.77"}, "path": {"about": "Energies here are r²SCAN's with the quicker settings, over form A, which is the lowest with the final ones. These hops can be repeated without end, and each round advances the guest by 2.88 Å along [0 0 1] on average.", "forms": {"A": {"energy, eV": 0.0, "form": "The guest lies off the sites, 1.58 Å from the nearest."}, "B": {"energy, eV": 2.92, "form": "The guest lies off the sites, 1.18 Å from the nearest. Empty or shared site: Nb (1.2 Å from the guest). An atom of Nb lies off the sites, 1.89 Å from the guest."}}, "hops": [{"from": "A", "to": "B", "in which": "the guest moves 2.0 Å", "top, eV": 3.13}, {"from": "B", "to": "A", "in which": "the guest moves 2.0 Å", "top, eV": 3.13}]}, "run_times": ["r²SCAN relaxation of the perfect supercell, in our DFT code (128 atoms): 78 s on 16 vCPUs (AMD EPYC).", "r²SCAN single points at the full cutoff, on the fine mesh with a search for lower electronic states, and on the coarse mesh, in our DFT code (128 atoms): 542 s on 16 vCPUs (AMD EPYC).", "single points in PBEsol, RPBE, optB86b-vdW, in our DFT code (128 atoms): 111 s on 8 vCPUs (AMD EPYC).", "relaxations of a reference crystal or molecule in each functional, in our DFT code, 8 runs (1 to 2 atoms): 7 to 20 s each on 8 vCPUs (AMD EPYC).", "a search for forms and paths with the learned potential PET-OMat-S 1.0, which only proposes structures (129 atoms): 893 s on 8 vCPUs (Intel Xeon).", "a stretch of the search for the lowest path, which is many r²SCAN relaxations and elastic bands, in our DFT code (129 atoms): 631 s on one H100.", "r²SCAN single points at the full cutoff, on the fine mesh with a search for lower electronic states, and on the coarse mesh, in our DFT code, 2 runs (129 atoms): 35 to 37 s each on one H100.", "single points in PBEsol, RPBE, optB86b-vdW, in our DFT code (129 atoms): 54 s on one H100."]}